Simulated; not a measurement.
{"series": "Adsorption of ethyl compounds, EtX, on bare anatase TiO₂(101)", "what_changes": "the head group X", "about": "These values are gathered from the members' own records, and the series may have further members that aren't given here. A pair of members is compared in the methods that have both. The methods disagree on it if two put it in opposite orders, each by more than any stated margin, and it's otherwise too close to tell if one is within that margin. Signs are counted likewise. A percentage is null where the mean size is within the margin. Agreement between methods doesn't show that they're right.", "quantities": [{"quantity": "adsorption energy, in eV", "methods_and_checks": ["Plane-wave PAW DFT, with one adsorbate in a periodic slab's cell. A learned potential proposed the poses, r²SCAN+rVV10 relaxed the best, and the other functionals took its lowest structure, which they relaxed again on metals and left as it was elsewhere, so another form may be lower in them. Each value is for the lowest structure found in which the adsorbate stays whole, counted from the clean slab and the free adsorbate, and is negative for binding. A member that reacted in every start, or in effect in its lowest structure, is missing. Reactions weren't searched for and no barrier was calculated, so a member with no remark on a lower product may be only metastable too. Members can also differ in their cell, as each one's coverage shows, and unlike surfaces in their slab's thickness and in how fully they're ended."], "members": [{"member": "C2H6", "note": "0.9 per nm²; H partly bonded to the surface's Ti at 2.51 Å", "r²SCAN+rVV10": -0.35, "rev-vdW-DF2": -0.26, "RPBE-D3": -0.35, "HSE06-D3": -0.38, "ωB97M-V": -0.36}, {"member": "EtNH2", "note": "0.9 per nm²; N bonded to the surface's Ti at 2.27 Å", "r²SCAN+rVV10": -1.52, "rev-vdW-DF2": -1.36, "RPBE-D3": -1.39, "HSE06-D3": -1.54, "ωB97M-V": -1.53}, {"member": "EtOH", "note": "0.9 per nm²; O bonded to the surface's Ti at 2.21 Å", "r²SCAN+rVV10": -1.23, "rev-vdW-DF2": -1.06, "RPBE-D3": -1.02, "HSE06-D3": -1.18, "ωB97M-V": -1.23}, {"member": "EtSH", "note": "0.9 per nm²; S bonded to the surface's Ti at 2.71 Å; its class is unchecked against measurements", "r²SCAN+rVV10": -1.02, "rev-vdW-DF2": -0.89, "RPBE-D3": -0.89, "HSE06-D3": -1.11, "ωB97M-V": -1.0}, {"member": "EtCOOH", "note": "0.9 per nm²; O bonded to the surface's Ti at 2.09 Å, hydrogen-bonded", "r²SCAN+rVV10": -1.46, "rev-vdW-DF2": -1.24, "RPBE-D3": -1.1, "HSE06-D3": -1.43, "ωB97M-V": -1.42}], "agreement": {"margin": 0.05, "all methods": {"on_each_member's_sign": {"agree": 5, "disagree": 0}, "on_each_pair's_order": {"agree": 10, "disagree": 0}}, "rev-vdW-DF2 against r²SCAN+rVV10": {"on_each_member's_sign": {"agree": 5, "disagree": 0}, "on_each_pair's_order": {"agree": 10, "disagree": 0}, "mean_difference": 0.154, "mean_absolute_difference_as_percent_of_the_mean_size": 13.8, "mean_absolute_difference_in_changes_between_members_as_percent_of_their_mean_size": 10.8}, "RPBE-D3 against r²SCAN+rVV10": {"on_each_member's_sign": {"agree": 5, "disagree": 0}, "on_each_pair's_order": {"agree": 10, "disagree": 0}, "mean_difference": 0.166, "mean_absolute_difference_as_percent_of_the_mean_size": 14.9, "mean_absolute_difference_in_changes_between_members_as_percent_of_their_mean_size": 28.8}, "HSE06-D3 against r²SCAN+rVV10": {"on_each_member's_sign": {"agree": 5, "disagree": 0}, "on_each_pair's_order": {"agree": 10, "disagree": 0}, "mean_difference": -0.012, "mean_absolute_difference_as_percent_of_the_mean_size": 3.9, "mean_absolute_difference_in_changes_between_members_as_percent_of_their_mean_size": 12.2}, "ωB97M-V against r²SCAN+rVV10": {"on_each_member's_sign": {"agree": 5, "disagree": 0}, "on_each_pair's_order": {"agree": 10, "disagree": 0}, "mean_difference": 0.008, "mean_absolute_difference_as_percent_of_the_mean_size": 1.4, "mean_absolute_difference_in_changes_between_members_as_percent_of_their_mean_size": 4.7}}}]}